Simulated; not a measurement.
{"material": "Pm-3m NdCd(110) on Immm Sr₂PdO₃(001)", "family": "metals on semiconductors and insulators", "design": {"substrate": "Sr2PdO3", "film": "NdCd", "fit": 1}, "method": "One abrupt interface between two stoichiometric slabs in vacuum, at 0 K, with the film strained to the substrate. Indices are on the axes of each space group's standard setting. Each crystal was relaxed beforehand in r²SCAN+rVV10 in VASP. The learned potential PET-MAD ranked its faces and endings, and with D3 chose the arrangement, and but for magnetic metals and some other magnets set the film's thinning and inner displacements and each slab's far face, which DFT holds as they are. r²SCAN+rVV10 in our DFT code (PAW, 480 eV, dipole correction) relaxed up to 6 Å on each side of the interface, and the same atoms of each slab alone, for up to three pairs of endings. The values are those of the pair with the highest work of separation less the cost of its two cuts, which is the potential's less what the bare slabs gain in DFT. Band edges are those of the unstrained bulk crystals in HSE06, plus any spin–orbit shift from r²SCAN in VASP, lined up by the atoms' potentials in each slab's middle, and followed to the interface along any field there.", "check_against_measurements": {"summary": "The barriers were compared with published measurements on 249 pairs, whatever face was measured and with a pair's two barriers related by its measured gap, and were 0.45 eV off for electrons and 0.53 for holes (root mean square), with the largest misses on wide gaps. Their differences between two substrates under one metal beat predicting none, though for electrons only narrowly without the gaps of over 5 eV, but those between two metals on one substrate didn't: they were 0.44 eV off against 0.38, though 70% of those measured at 0.2 eV or more had the right sign. The works were compared with those of 62 pairs, mostly from liquid drops on ceramics or glass and then raised by 28% (the median by which the solid metals' calculated surface energies exceed their liquids' measured surface tensions), and were 0.76 J/m² too high on average, most of all on nitrides, SiC and diamond, and their differences were worse than predicting none (1.04 against 0.54 J/m²). The dipole is unchecked. Where two metals' barriers were calculated to differ by 0.65 eV or more, the measured difference was typically a third of that, so a ranking of metals is the calculation's, and may not hold in real contacts. The 25 electron barriers that were calculated at 0.6 eV or less, with 1.5 eV or more for holes, were 0.5 eV too low on average. About a fifth of the library was added after this comparison: most of its magnets, ordered alloys and semimetals, every crystal of over 24 atoms, and those with Pr, Nd or a noble gas. Eleven electron barriers with those metals, seven of them Cr's, were then 0.77 eV off, or 0.43 without Cr on BN, which was 2.2 eV too low. Three more were stopped unfinished.", "properties": {"electron barrier": {"bar": "missed, with an error in a change of substrate of 0.63 eV, against a bar of 0.40 and 1.31 for predicting no change", "least_change_taken_as_resolved": "0.65 eV"}, "hole barrier": {"bar": "missed, with an error in a change of substrate of 0.80 eV, against a bar of 0.40 and 1.71 for predicting no change", "least_change_taken_as_resolved": "0.8 eV"}}, "failed": {"a barrier's change between two metals on one substrate": "an error of 0.44 eV, against a bar of 0.40 and 0.38 for predicting no change", "work of separation": "an error in a change of 1.04 J/m², against a bar of 0.45 and 0.54 for predicting no change"}}, "known_limit": "Against measurements of liquid metals on crystals with a gap, this method's works of separation did worse than predicting no change. They are those of ideal, clean faces, and can be many times the measured ones, above all on diamond, SiC and nitrides. Our DFT code often warns that a k-mesh, which is shifted off Γ, lacks the crystal's symmetry. For 107 bulk crystals with that warning, the HSE06 gaps were within 0.1 eV of VASP's. Its effect on the slabs is untested.", "warnings": ["The 4f electrons of Nd are held in the core, as for a trivalent atom, by pslibrary's PAW files with an added f projector that was set by agreement with VASP.", "Nothing tests how far the two crystals would react in time, or whether this interface could be grown. Other faces, endings or oxygen contents can give very different values."], "caution": "Some of these results are doubtful; see the notes after them.", "substrate": {"formula": "Sr2PdO3", "space_group": "Immm", "lattice_lengths_A": [3.518, 3.992, 12.779], "face": "(001)", "cells_in_the_ending": 1, "outer_planes_before_relaxing": "SrO, PdO at 2.0 Å", "on_the_relaxed_bare_face": "each element's outermost atom lies at a depth of 0.0 Å for O, 0.2 Å for Sr and 2.0 Å for Pd", "hse06_gap_eV": 2.03, "r2scan_rvv10_gap_without_spin_orbit_coupling_eV": 0.57, "spin_orbit_coupling_included": true, "bare_ionisation_energy_eV": 3.9, "bare_electron_affinity_eV": 1.87}, "film": {"formula": "NdCd", "space_group": "Pm-3m", "lattice_lengths_A": [3.823, 3.823, 3.823], "face": "(110)", "cells_in_the_ending": 1, "outer_planes_before_relaxing": "NdCd, NdCd at 2.7 Å", "on_the_relaxed_bare_face": "each element's outermost atom lies at a depth of 0.0 Å for Nd and 0.0 Å for Cd", "note": "The lattice lengths are the unstrained crystal's, and the bare levels the strained film's.", "bare_work_function_eV": 3.54}, "fit": "2 cells of NdCd(110) on 3 of Sr₂PdO₃(001), with [001] along [010], in 42.1 Å² and 92 atoms; the film is strained by +4.4% and −2.4% in the plane and −2.2% along its normal", "values": {"electron_barrier_eV": 0.39, "hole_barrier_eV": 1.64, "work_of_separation_J_per_m2": 1.42, "shortest_distance_across_A": 2.23, "interface_dipole_eV": 1.28}, "standard_errors": {"electron_barrier_eV": 0.2, "hole_barrier_eV": 0.2, "interface_dipole_eV": 0.2}, "definitions": {"electron_barrier_eV": "The substrate's conduction edge less the Fermi level.", "hole_barrier_eV": "The Fermi level less the substrate's valence edge.", "work_of_separation_J_per_m2": "The energy to part the interface into two relaxed slabs, with the film still strained.", "shortest_distance_across_A": "The shortest distance between an atom of the substrate and one of the film.", "interface_dipole_eV": "How far joining raises the film's levels against the substrate's, from where a common vacuum level puts them.", "standard_errors": "Rough allowances for tied endings, a field in a slab, charge in r²SCAN's bands or a semimetal's gap on the k-mesh. They aren't statistical, and leave out the method's own error."}, "search": ["the learned potential PET-MAD, with D3's dispersion, relaxed 32 placings, and has a work of separation of 1.63 J/m² for this one", "Sr₂PdO₃ ends, before relaxing and in one cell of its face, in SrO, PdO at 2.0 Å", "NdCd ends, before relaxing and in one cell of its face, in NdCd, NdCd at 2.7 Å", "the potential has no spin, and was given La in place of Nd"], "other_endings": [], "bonding": "shortest distance across 2.23 Å (Nd–O, the film's atom first); contacts within 1.17 times their covalent radii and 0.7 Å of both atoms' shortest: Nd–O 4.7 per nm² at 2.23 Å, Cd–Sr 7.1 per nm² at 3.48–3.76 Å", "structure": {"cell_A": [[0.0, 3.992, 0.0], [-10.555, 0.0, 0.0], [0.0, 0.0, 50.4]], "symbols": "O Sr Pd O Sr O O Sr Pd O Sr O O Sr Pd O Sr O O Sr Pd O Sr O O Sr Pd O Sr O O Sr Pd O Sr O O Sr Pd O Sr O O Sr Pd O Sr O O Sr Pd O Sr O O Sr Pd O Sr O O Sr Pd O Sr O O Sr Pd O Sr O Nd Cd Nd Cd Nd Cd Nd Cd Nd Cd Nd Cd Nd Cd Nd Cd Nd Cd Nd Cd", "substrate_atoms": 72, "positions_from_the_learned_potential_A": [[-5.28, 2.0, 6.6], [-3.52, 3.99, 6.74], [-5.28, 1.99, 8.64], [-5.28, 3.99, 8.56], [-7.04, 3.99, 10.5], [-5.28, 1.99, 10.69], [-7.04, 3.99, 12.97], [-5.28, 2.0, 13.14], [-7.04, 3.99, 15.01], [-7.04, 2.0, 15.01], [-5.28, 2.0, 16.89], [-7.04, 3.99, 17.06], [-5.28, 2.0, 19.36], [-3.52, 0.0, 19.52], [-5.28, 2.0, 21.4], [-5.28, 3.99, 21.4], [-7.04, 3.99, 23.28], [-5.28, 2.0, 23.45], [-7.03, 0.0, 25.83], [-5.28, 2.0, 25.85], [-6.92, 3.99, 27.88], [-7.1, 2.0, 27.95], [-5.12, 2.0, 29.5], [-3.53, 0.0, 29.75], [-1.76, 2.0, 6.6], [-0.0, 3.99, 6.74], [-1.76, 1.99, 8.64], [-1.77, 3.99, 8.56], [-3.52, 3.99, 10.5], [-1.76, 1.99, 10.69], [-3.52, 3.99, 12.97], [-1.76, 2.0, 13.14], [-3.52, 3.99, 15.01], [-3.52, 2.0, 15.01], [-1.76, 2.0, 16.89], [-3.52, 3.99, 17.06], [-1.76, 2.0, 19.36], [-0.0, 0.0, 19.52], [-1.76, 2.0, 21.4], [-1.76, 3.99, 21.4], [-3.52, 3.99, 23.28], [-1.76, 2.0, 23.45], [-3.54, 0.0, 25.67], [-1.73, 2.0, 25.86], [-3.57, 0.0, 27.69], [-3.44, 2.0, 27.68], [-1.88, 2.0, 29.53], [-0.14, 3.99, 30.11], [-8.79, 2.0, 6.6], [-7.04, 3.99, 6.74], [-8.79, 1.99, 8.64], [-8.8, 3.99, 8.56], [-0.0, 3.99, 10.5], [-8.79, 1.99, 10.69], [0.0, 3.99, 12.97], [-8.8, 2.0, 13.14], [0.0, 3.99, 15.01], [0.0, 2.0, 15.01], [-8.8, 2.0, 16.89], [0.0, 3.99, 17.06], [-8.8, 2.0, 19.36], [-7.04, 0.0, 19.52], [-8.8, 2.0, 21.4], [-8.8, 3.99, 21.4], [-10.56, 3.99, 23.28], [-8.8, 2.0, 23.45], [-10.55, 0.0, 25.84], [-8.79, 2.0, 25.97], [-0.08, 3.99, 27.89], [-10.45, 1.99, 27.96], [-8.77, 2.0, 29.73], [-6.86, 3.99, 30.09], [-6.06, 3.99, 43.8], [-3.42, 1.99, 43.47], [-3.43, 3.99, 40.84], [-6.06, 2.0, 41.18], [-6.06, 3.99, 38.2], [-3.43, 1.99, 38.2], [-3.46, 3.98, 35.5], [-6.09, 1.99, 35.16], [-6.32, 3.99, 32.28], [-3.47, 1.99, 32.9], [-0.78, 3.99, 43.8], [-8.7, 1.99, 43.47], [-8.7, 3.99, 40.84], [-0.79, 2.0, 41.18], [-0.79, 3.99, 38.2], [-8.7, 1.99, 38.2], [-8.73, 3.99, 35.67], [-0.82, 2.0, 35.18], [-0.61, 3.99, 32.32], [-8.73, 1.99, 33.19]], "relaxed_positions_A": [[-5.28, 2.0, 6.6], [-3.52, 3.99, 6.74], [-5.28, 1.99, 8.64], [-5.28, 3.99, 8.56], [-7.04, 3.99, 10.5], [-5.28, 1.99, 10.69], [-7.04, 3.99, 12.97], [-5.28, 2.0, 13.14], [-7.04, 3.99, 15.01], [-7.04, 2.0, 15.01], [-5.28, 2.0, 16.89], [-7.04, 3.99, 17.06], [-5.28, 2.0, 19.36], [-3.52, 0.0, 19.52], [-5.28, 2.0, 21.4], [-5.28, 3.99, 21.4], [-7.04, 3.99, 23.28], [-5.28, 2.0, 23.45], [-7.05, -0.0, 25.79], [-5.3, 2.0, 25.88], [-7.0, 3.99, 27.89], [-7.03, 2.0, 27.92], [-5.14, 2.0, 29.55], [-3.51, -0.0, 29.71], [-1.76, 2.0, 6.6], [-0.0, 3.99, 6.74], [-1.76, 1.99, 8.64], [-1.77, 3.99, 8.56], [-3.52, 3.99, 10.5], [-1.76, 1.99, 10.69], [-3.52, 3.99, 12.97], [-1.76, 2.0, 13.14], [-3.52, 3.99, 15.01], [-3.52, 2.0, 15.01], [-1.76, 2.0, 16.89], [-3.52, 3.99, 17.06], [-1.76, 2.0, 19.36], [0.0, 0.0, 19.52], [-1.76, 2.0, 21.4], [-1.76, 3.99, 21.4], [-3.52, 3.99, 23.28], [-1.76, 2.0, 23.45], [-3.52, 0.0, 25.65], [-1.72, 2.0, 25.88], [-3.52, 0.0, 27.68], [-3.49, 2.0, 27.7], [-1.86, 2.0, 29.55], [-0.13, 3.99, 30.14], [-8.79, 2.0, 6.6], [-7.04, 3.99, 6.74], [-8.79, 1.99, 8.64], [-8.8, 3.99, 8.56], [-0.0, 3.99, 10.5], [-8.79, 1.99, 10.69], [0.0, 3.99, 12.97], [-8.8, 2.0, 13.14], [0.0, 3.99, 15.01], [0.0, 2.0, 15.01], [-8.8, 2.0, 16.89], [0.0, 3.99, 17.06], [-8.8, 2.0, 19.36], [-7.04, 0.0, 19.52], [-8.8, 2.0, 21.4], [-8.8, 3.99, 21.4], [-10.56, 3.99, 23.28], [-8.8, 2.0, 23.45], [-10.55, -0.0, 25.79], [-8.79, 2.0, 25.98], [-0.05, 3.99, 27.89], [-10.49, 2.0, 27.94], [-8.78, 2.0, 29.74], [-6.89, 3.99, 30.14], [-6.09, 3.99, 43.73], [-3.45, 1.99, 43.39], [-3.46, 3.99, 40.77], [-6.1, 2.0, 41.1], [-6.1, 3.99, 38.12], [-3.46, 1.99, 38.12], [-3.47, 3.99, 35.43], [-6.12, 1.99, 35.19], [-6.39, 3.99, 32.32], [-3.49, 1.99, 32.93], [-0.82, 3.99, 43.73], [-8.73, 1.99, 43.39], [-8.74, 3.99, 40.77], [-0.82, 2.0, 41.1], [-0.82, 3.99, 38.12], [-8.74, 1.99, 38.12], [-8.74, 3.99, 35.68], [-0.81, 1.99, 35.21], [-0.6, 3.99, 32.33], [-8.77, 1.99, 33.22]], "largest_force_eV_per_A": 0.062}, "notes_on_the_results": {"warnings": ["The Fermi level has reached r²SCAN's own conduction band, whose carriers hold it back, so the barriers are less sure. The edges are read just behind the relaxed atoms."]}, "run_times": ["structure search with the learned potential PET-MAD and D3 (92 atoms): 131 s on 16 vCPUs (AMD EPYC).", "r²SCAN+rVV10 potentials and edges of a bulk crystal in our DFT code (6 atoms): 5 s on 16 vCPUs (AMD EPYC).", "HSE06 band edges of a bulk crystal in our DFT code (6 atoms): 12 s on 16 vCPUs (AMD EPYC).", "r²SCAN+rVV10 relaxation of a slab in our DFT code, 3 runs (20 to 92 atoms): 38 to 486 s each on 16 vCPUs (AMD EPYC).", "r²SCAN+rVV10 single point of a slab in our DFT code, 3 runs (20 to 92 atoms): 18 to 507 s each on 16 vCPUs (AMD EPYC)."]}